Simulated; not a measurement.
{"material": "P-43m Cu₃VS₄(100) on Fm-3m MnSe(100)", "family": "junctions of semiconductors and insulators", "design": {"substrate": "MnSe", "film": "Cu3VS4", "fit": 1}, "method": "One abrupt interface between two stoichiometric slabs in vacuum, at 0 K, with the film strained to the substrate. Indices are on the axes of each space group's standard setting. Each crystal was relaxed beforehand in r²SCAN+rVV10 in VASP. The learned potential PET-MAD ranked its faces and endings, and with D3 chose the arrangement, and but for magnetic metals and some other magnets set the film's thinning and inner displacements and each slab's far face, which DFT holds as they are. r²SCAN+rVV10 in our DFT code (PAW, 480 eV, dipole correction) relaxed up to 6 Å on each side of the interface, and the same atoms of each slab alone, for up to three pairs of endings. The values are those of the pair with the highest work of separation less the cost of its two cuts, which is the potential's less what the bare slabs gain in DFT. That pair's bare film is then compared, by its shape, with a table, made once beforehand, of the substrates that this library's calculations relaxed for the same cut of its face. Here the most like of them lies clearly above the lowest in a cell that tiles this one, of those with no more paired anions. So the film is also started from that lowest slab, strained to fit, and relaxed and run in the same way as the search's. It ends 0.25 J/m² lower, so the work of separation, the film's bare levels and the dipole are that film's. The field that carries the film's band edges to the interface in the joined cell is still fitted with the search's own film. Band edges are those of the unstrained bulk crystals in HSE06, plus any spin–orbit shift, lined up by the atoms' potentials in each slab's middle, and followed to the interface along any field there. The spin–orbit shifts of MnSe and Cu₃VS₄ are from r²SCAN in VASP.", "check_against_measurements": {"summary": "The valence offsets were compared with published measurements on 103 pairs, whatever face was measured, and the conduction offsets on 40, many of them derived from measured gaps. They were 0.91 and 0.93 eV off (root mean square). Half of the valence offsets were within 0.38 eV, but 19 missed by over 1 eV, and the worst by 3.9 eV. Sorted afterwards, those with a face that is said to be made neutral by a partly filled plane, or with a warning of a field, did no better than predicting no change, and those with a gap of over 6 eV were about 1.2 eV off. The work and the dipole are unchecked. About a fifth of the library was added after this comparison: most of its magnets, ordered alloys and semimetals, every crystal of over 24 atoms, and those with Pr, Nd or a noble gas.", "properties": {"valence offset": {"bar": "missed, with a mean error in a change of 0.92 eV, against a bar of 0.35 and 1.76 for predicting no change", "least_change_taken_as_resolved": "0.95 eV"}, "conduction offset": {"bar": "missed, with a mean error in a change of 0.70 eV, against a bar of 0.35 and 1.42 for predicting no change", "least_change_taken_as_resolved": "0.95 eV"}}}, "known_limit": "Our DFT code often warns that a k-mesh, which is shifted off Γ, lacks the crystal's symmetry. For 107 bulk crystals with that warning, the HSE06 gaps were within 0.1 eV of VASP's. Its effect on the slabs is untested.", "warnings": ["HSE06 can miss a magnet's gap by over 1 eV. It makes those of iron(III)'s and chromium(III)'s oxides too wide, and those of manganese(II)'s compounds too narrow.", "Nothing tests how far the two crystals would react in time, or whether this interface could be grown. Other faces, endings or oxygen contents can give very different values."], "caution": "Some of these results are doubtful; see the notes after them.", "substrate": {"formula": "MnSe", "space_group": "Fm-3m", "lattice_lengths_A": [5.398, 5.398, 5.398], "face": "(100)", "cells_in_the_ending": 1, "outer_planes_before_relaxing": "Mn₂Se₂, Mn₂Se₂ at 2.7 Å", "on_the_relaxed_bare_face": "each element's outermost atom lies at a depth of 0.0 Å for Se and 0.3 Å for Mn", "space_group_note": "The group is that without the spins. The cell was relaxed in a magnetic order of lower symmetry.", "hse06_gap_eV": 2.2, "r2scan_rvv10_gap_without_spin_orbit_coupling_eV": 1.45, "spin_orbit_coupling_included": true, "bare_ionisation_energy_eV": 4.96, "bare_electron_affinity_eV": 2.76}, "film": {"formula": "Cu3VS4", "space_group": "P-43m", "lattice_lengths_A": [5.342, 5.342, 5.342], "face": "(100)", "cells_in_the_ending": 2, "outer_planes_before_relaxing": "Cu, S₄ at 1.4 Å, Cu₄V₂ at 2.7 Å", "on_the_relaxed_bare_face": "each element's outermost atom lies at a depth of 0.0 Å for S, 1.2 Å for Cu and 1.2 Å for V", "note": "The lattice lengths are the unstrained crystal's, and the bare levels the strained film's.", "hse06_gap_eV": 2.0, "r2scan_rvv10_gap_without_spin_orbit_coupling_eV": 1.19, "spin_orbit_coupling_included": true, "bare_ionisation_energy_eV": 6.41, "bare_electron_affinity_eV": 4.41}, "fit": "2 cells of Cu₃VS₄(100) on 2 of MnSe(100), with [011] along [01-1], in 58.3 Å² and 152 atoms; the film is strained by +1.1% and +1.0% in the plane and −0.3% along its normal", "values": {"valence_offset_eV": -0.92, "conduction_offset_eV": -1.12, "work_of_separation_J_per_m2": 0.79, "shortest_distance_across_A": 2.43, "interface_dipole_eV": 0.53, "alignment": "staggered (type II), with the lower conduction edge in Cu₃VS₄ and the higher valence edge in MnSe"}, "standard_errors": {}, "definitions": {"valence_offset_eV": "The film's valence edge less the substrate's.", "conduction_offset_eV": "The film's conduction edge less the substrate's.", "work_of_separation_J_per_m2": "The energy to part the interface into two relaxed slabs, with the film still strained.", "shortest_distance_across_A": "The shortest distance between an atom of the substrate and one of the film.", "interface_dipole_eV": "How far joining raises the film's levels against the substrate's, from where a common vacuum level puts them."}, "search": ["the learned potential PET-MAD, with D3's dispersion, relaxed 32 placings, and has a work of separation of 1.01 J/m² for this one, against its own bare slabs", "MnSe ends, before relaxing and in one cell of its face, in Mn₂Se₂, Mn₂Se₂ at 2.7 Å", "Cu₃VS₄(100) is made neutral by a partly filled outer plane, and ends, before relaxing and in 2 cells of its face, in Cu, S₄ at 1.4 Å, Cu₄V₂ at 2.7 Å", "the potential has no spin, and was given Mg in place of Mn"], "other_endings": [], "bonding": "shortest distance across 2.43 Å (Cu–Se, the film's atom first); contacts within 1.17 times their covalent radii and 0.7 Å of both atoms' shortest: Cu–Se 3.4 per nm² at 2.43 Å, Cu–Mn 3.4 per nm² at 2.64–2.67 Å, S–Mn 3.4 per nm² at 2.66–2.67 Å", "magnetism": ["bulk MnSe is antiferromagnetic, with 4.4 µB on Mn, which came lowest from 3 collinear starts in VASP's r²SCAN before it was relaxed, by 59 meV for each magnetic atom; longer and non-collinear orders weren't tried, and the real crystal's may differ", "in our DFT code's spheres, which differ from VASP's, its magnetic atoms nearest the interface have 4.3 to 4.4 µB on Mn, against 4.3 µB on Mn at the bare face; inside the slab they have 4.4 µB on Mn", "MnSe's cells are counted as magnetic ones, and its slab's moments needn't cancel", "MnSe's spin–orbit shifts are for one arbitrary direction of its spins", "with spins started as in the bulk, the joined cell has 0.0 µB, and its parts 0.0"], "moments_of_the_structures_atoms_bohr_magnetons": [4.36, 0.02, -4.36, -0.02, 4.38, -0.01, -4.38, 0.01, 4.36, 0.0, -4.36, -0.0, 4.35, -0.0, -4.35, 0.0, 4.35, 0.0, -4.35, -0.0, 4.35, 0.0, -4.35, -0.0, 4.35, -0.0, -4.35, 0.0, 4.36, 0.01, -4.36, -0.01, 4.27, -0.01, -4.35, 0.01, 4.36, 0.02, -4.36, -0.02, 4.38, -0.01, -4.38, 0.01, 4.36, 0.0, -4.36, -0.0, 4.35, -0.0, -4.35, 0.0, 4.35, 0.0, -4.35, -0.0, 4.35, 0.0, -4.35, -0.0, 4.36, -0.0, -4.36, 0.0, 4.36, 0.0, -4.36, 0.0, 4.35, -0.01, -4.27, 0.01, 0.0, 0.0, 0.0, 0.0, 0.0, 0.0, -0.0, -0.0, 0.0, 0.0, 0.0, 0.0, 0.0, -0.0, -0.0, -0.0, -0.0, 0.0, 0.0, 0.0, 0.0, -0.0, -0.0, 0.0, -0.0, -0.0, -0.0, -0.0, -0.0, -0.0, -0.0, -0.0, -0.0, 0.0, 0.0, 0.0, 0.0, -0.0, 0.0, -0.0, -0.0, -0.0, 0.0, 0.0, -0.0, -0.0, -0.0, 0.0, -0.0, 0.0, 0.0, -0.0, -0.0, 0.0, -0.0, -0.0, -0.0, 0.0, 0.0, -0.0, 0.0, -0.0, 0.0, 0.0, -0.0, 0.0, 0.0, -0.0, -0.0, -0.0, 0.0, -0.0, 0.0, -0.0, 0.0, -0.0, 0.0, -0.01, 0.0, -0.0], "structure": {"cell_A": [[0.0, 7.63, 0.0], [-7.639, 0.0, 0.0], [0.0, 0.0, 64.0]], "symbols": "Mn Se Mn Se Mn Se Mn Se Mn Se Mn Se Mn Se Mn Se Mn Se Mn Se Mn Se Mn Se Mn Se Mn Se Mn Se Mn Se Mn Se Mn Se Mn Se Mn Se Mn Se Mn Se Mn Se Mn Se Mn Se Mn Se Mn Se Mn Se Mn Se Mn Se Mn Se Mn Se Mn Se Mn Se Mn Se Mn Se Cu S S S S Cu Cu V Cu Cu V S S S S Cu Cu S S S S Cu Cu V Cu Cu V S S S S Cu Cu S S S S Cu Cu V Cu Cu V S S S S Cu Cu S S S S Cu Cu V Cu Cu V S S S S Cu Cu S S S S Cu Cu V Cu Cu V S S S S Cu", "substrate_atoms": 72, "positions_from_the_learned_potential_A": [[-3.82, 7.61, 7.41], [-1.91, 1.88, 7.19], [-3.82, 3.79, 7.41], [-1.91, 5.69, 7.19], [-1.91, 1.88, 9.94], [-3.82, 3.79, 10.05], [-1.91, 5.7, 9.94], [-3.82, 7.6, 10.05], [-3.82, 3.79, 12.76], [-1.91, 5.7, 12.76], [-3.82, 7.6, 12.76], [-1.91, 1.88, 12.76], [-1.91, 5.7, 15.46], [-3.82, 7.61, 15.46], [-1.91, 1.88, 15.46], [-3.82, 3.79, 15.46], [-3.82, 7.61, 18.16], [-1.91, 1.89, 18.16], [-3.82, 3.8, 18.16], [-1.91, 5.7, 18.16], [-1.91, 1.89, 20.86], [-3.82, 3.8, 20.86], [-1.91, 5.71, 20.86], [-3.82, 7.62, 20.86], [-3.82, 3.81, 23.55], [-1.91, 5.71, 23.55], [-3.82, 7.62, 23.55], [-1.91, 1.9, 23.55], [-1.88, 5.72, 26.34], [-3.82, 7.62, 26.24], [-1.91, 1.9, 26.31], [-3.82, 3.81, 26.24], [-3.82, 7.48, 28.86], [-1.9, 1.9, 29.03], [-0.0, 3.84, 29.12], [-1.9, 5.72, 29.04], [-0.0, 7.61, 7.41], [-5.73, 1.88, 7.19], [-0.0, 3.79, 7.41], [-5.73, 5.69, 7.19], [-5.73, 1.88, 9.94], [-0.0, 3.79, 10.05], [-5.73, 5.7, 9.94], [-0.0, 7.6, 10.05], [-7.64, 3.79, 12.76], [-5.73, 5.7, 12.76], [-7.64, 7.6, 12.76], [-5.73, 1.88, 12.76], [-5.73, 5.7, 15.46], [-7.64, 7.61, 15.46], [-5.73, 1.88, 15.46], [-7.64, 3.79, 15.46], [-7.64, 7.61, 18.16], [-5.73, 1.89, 18.16], [-7.64, 3.8, 18.16], [-5.73, 5.7, 18.16], [-5.73, 1.89, 20.86], [-7.64, 3.8, 20.86], [-5.73, 5.71, 20.86], [-7.64, 7.62, 20.86], [-7.64, 3.81, 23.55], [-5.73, 5.71, 23.55], [-7.64, 7.62, 23.55], [-5.73, 1.9, 23.55], [-5.76, 5.72, 26.34], [-0.0, 0.01, 26.31], [-5.73, 1.9, 26.31], [-0.0, 3.79, 26.31], [-0.0, 7.6, 29.12], [-5.74, 1.9, 29.03], [-3.82, 3.96, 28.86], [-5.74, 5.72, 29.04], [-0.02, 5.72, 56.81], [-5.82, 5.72, 55.65], [-1.86, 5.72, 55.64], [-2.05, 1.91, 55.67], [-5.63, 1.91, 55.66], [-5.77, 3.78, 54.38], [-5.77, 0.03, 54.38], [-0.02, 5.72, 54.34], [-1.9, 0.03, 54.39], [-1.9, 3.78, 54.38], [-3.84, 1.91, 54.45], [-0.02, 7.53, 53.1], [-0.02, 3.92, 53.1], [-3.84, 3.71, 53.14], [-3.83, 0.1, 53.14], [-0.01, 5.73, 51.7], [-3.83, 1.91, 51.74], [-5.84, 5.72, 50.32], [-1.82, 5.72, 50.32], [-2.02, 1.9, 50.32], [-5.64, 1.9, 50.32], [-5.74, 3.81, 49.06], [-5.74, 7.62, 49.05], [-0.01, 5.72, 49.05], [-1.92, 7.63, 49.06], [-1.92, 3.81, 49.05], [-3.83, 1.9, 49.05], [-0.01, 7.53, 47.79], [-0.01, 3.91, 47.79], [-3.83, 3.71, 47.79], [-3.83, 0.1, 47.79], [-0.01, 5.72, 46.39], [-3.83, 1.91, 46.39], [-5.84, 5.72, 45.0], [-1.82, 5.72, 45.0], [-2.02, 1.9, 45.0], [-5.64, 1.9, 45.0], [-5.74, 3.81, 43.73], [-5.74, 7.62, 43.73], [-0.01, 5.72, 43.73], [-1.92, 7.63, 43.73], [-1.92, 3.81, 43.73], [-3.83, 1.9, 43.73], [-0.01, 7.53, 42.47], [-0.01, 3.91, 42.46], [-3.83, 3.71, 42.47], [-3.83, 0.1, 42.46], [-0.01, 5.72, 41.07], [-3.83, 1.91, 41.07], [-5.84, 5.72, 39.67], [-1.82, 5.72, 39.67], [-2.02, 1.9, 39.67], [-5.64, 1.9, 39.67], [-5.74, 3.81, 38.4], [-5.74, 7.62, 38.4], [-0.01, 5.72, 38.4], [-1.92, 7.63, 38.4], [-1.92, 3.81, 38.4], [-3.83, 1.9, 38.4], [-0.01, 7.53, 37.14], [-0.01, 3.91, 37.14], [-3.83, 3.71, 37.14], [-3.83, 0.1, 37.14], [-0.01, 5.72, 35.72], [-3.83, 1.91, 35.76], [-5.85, 5.72, 34.31], [-1.8, 5.72, 34.3], [-2.01, 1.91, 34.37], [-5.64, 1.91, 34.36], [-5.75, 3.8, 33.07], [-5.75, 0.02, 33.07], [-0.0, 5.72, 33.02], [-1.88, 0.02, 33.08], [-1.88, 3.79, 33.07], [-3.82, 1.9, 33.13], [-0.0, 7.55, 31.8], [-7.64, 3.89, 31.8], [-3.82, 3.73, 31.85], [-3.82, 0.07, 31.86], [-3.82, 1.9, 30.53]], "relaxed_positions_A": [[-3.82, 7.61, 7.41], [-1.91, 1.88, 7.19], [-3.82, 3.79, 7.41], [-1.91, 5.69, 7.19], [-1.91, 1.88, 9.94], [-3.82, 3.79, 10.05], [-1.91, 5.7, 9.94], [-3.82, 7.6, 10.05], [-3.82, 3.79, 12.76], [-1.91, 5.7, 12.76], [-3.82, 7.6, 12.76], [-1.91, 1.88, 12.76], [-1.91, 5.7, 15.46], [-3.82, 7.61, 15.46], [-1.91, 1.88, 15.46], [-3.82, 3.79, 15.46], [-3.82, 7.61, 18.16], [-1.91, 1.89, 18.16], [-3.82, 3.8, 18.16], [-1.91, 5.7, 18.16], [-1.91, 1.89, 20.86], [-3.82, 3.8, 20.86], [-1.91, 5.71, 20.86], [-3.82, 7.62, 20.86], [-3.82, 3.81, 23.55], [-1.91, 5.71, 23.55], [-3.82, 7.62, 23.55], [-1.91, 1.9, 23.55], [-1.87, 5.7, 26.33], [-3.82, 7.61, 26.24], [-1.9, 1.89, 26.31], [-3.82, 3.8, 26.24], [-3.82, 7.48, 28.81], [-1.87, 1.91, 29.01], [-0.0, 3.86, 29.09], [-1.91, 5.72, 29.03], [-0.0, 7.61, 7.41], [-5.73, 1.88, 7.19], [-0.0, 3.79, 7.41], [-5.73, 5.69, 7.19], [-5.73, 1.88, 9.94], [-0.0, 3.79, 10.05], [-5.73, 5.7, 9.94], [-0.0, 7.6, 10.05], [-7.64, 3.79, 12.76], [-5.73, 5.7, 12.76], [-7.64, 7.6, 12.76], [-5.73, 1.88, 12.76], [-5.73, 5.7, 15.46], [-7.64, 7.61, 15.46], [-5.73, 1.88, 15.46], [-7.64, 3.79, 15.46], [-7.64, 7.61, 18.16], [-5.73, 1.89, 18.16], [-7.64, 3.8, 18.16], [-5.73, 5.7, 18.16], [-5.73, 1.89, 20.86], [-7.64, 3.8, 20.86], [-5.73, 5.71, 20.86], [-7.64, 7.62, 20.86], [-7.64, 3.81, 23.55], [-5.73, 5.71, 23.55], [-7.64, 7.62, 23.55], [-5.73, 1.9, 23.55], [-5.76, 5.7, 26.33], [0.0, -0.01, 26.31], [-5.73, 1.89, 26.31], [0.0, 3.79, 26.31], [-0.0, 7.61, 29.1], [-5.77, 1.91, 29.01], [-3.82, 4.0, 28.81], [-5.73, 5.72, 29.03], [-0.01, 5.72, 56.78], [-5.81, 5.72, 55.62], [-1.85, 5.72, 55.61], [-2.04, 1.91, 55.64], [-5.62, 1.91, 55.64], [-5.76, 3.78, 54.36], [-5.76, 0.03, 54.35], [-0.01, 5.72, 54.31], [-1.89, 0.03, 54.36], [-1.9, 3.78, 54.36], [-3.83, 1.91, 54.42], [-0.01, 7.53, 53.07], [-0.01, 3.92, 53.07], [-3.83, 3.71, 53.11], [-3.83, 0.1, 53.12], [-0.01, 5.73, 51.67], [-3.82, 1.91, 51.71], [-5.84, 5.72, 50.29], [-1.81, 5.72, 50.29], [-2.02, 1.9, 50.29], [-5.63, 1.9, 50.29], [-5.74, 3.81, 49.03], [-5.73, 7.62, 49.03], [-0.01, 5.72, 49.03], [-1.92, 7.62, 49.03], [-1.91, 3.81, 49.03], [-3.83, 1.9, 49.03], [-0.01, 7.53, 47.76], [-0.0, 3.91, 47.76], [-3.83, 3.71, 47.76], [-3.82, 0.1, 47.76], [-0.01, 5.72, 46.36], [-3.83, 1.91, 46.36], [-5.84, 5.72, 44.97], [-1.81, 5.72, 44.97], [-2.02, 1.9, 44.97], [-5.63, 1.9, 44.97], [-5.74, 3.81, 43.7], [-5.73, 7.62, 43.7], [-0.01, 5.72, 43.7], [-1.92, 7.62, 43.7], [-1.91, 3.81, 43.7], [-3.83, 1.9, 43.7], [-0.01, 7.53, 42.44], [-0.0, 3.91, 42.43], [-3.83, 3.71, 42.44], [-3.82, 0.1, 42.43], [-0.01, 5.72, 41.04], [-3.83, 1.91, 41.04], [-5.84, 5.72, 39.64], [-1.81, 5.72, 39.64], [-2.02, 1.9, 39.64], [-5.63, 1.9, 39.64], [-5.74, 3.81, 38.38], [-5.73, 7.62, 38.37], [-0.01, 5.72, 38.37], [-1.92, 7.62, 38.38], [-1.91, 3.81, 38.37], [-3.83, 1.9, 38.37], [-0.01, 7.53, 37.11], [-0.0, 3.91, 37.11], [-3.83, 3.71, 37.11], [-3.82, 0.1, 37.11], [-0.0, 5.72, 35.7], [-3.82, 1.91, 35.73], [-5.85, 5.72, 34.29], [-1.8, 5.72, 34.29], [-2.01, 1.91, 34.35], [-5.64, 1.91, 34.35], [-5.76, 3.79, 33.05], [-5.76, 0.02, 33.05], [-0.0, 5.72, 33.0], [-1.88, 0.02, 33.05], [-1.88, 3.79, 33.05], [-3.82, 1.91, 33.1], [-0.0, 7.53, 31.76], [-7.64, 3.91, 31.76], [-3.82, 3.72, 31.83], [-3.82, 0.1, 31.83], [-3.82, 1.91, 30.47]], "largest_force_eV_per_A": 0.044}, "notes_on_the_results": {"warnings": ["Cu₃VS₄'s bare levels, and so the dipole, are those of its partly filled plane, and may be far from a real surface's. So may the line-up, where the crystals hardly bond.", "Alone, the slab of Cu₃VS₄ has rearranged, moving an atom of Cu by 3.8 Å. Its bare levels are that slab's, and the work is measured against it.", "The joined cell is the search's own, and wasn't started again from the lower bare film, so it may not be the lowest. A lower one would have a higher work, and could have another line-up and dipole.", "The comparison with measurements had each search's own bare slabs and joined cell, so it doesn't test a work that is found this way."]}, "run_times": ["structure search with the learned potential PET-MAD and D3 (152 atoms): 180 s on 16 vCPUs (AMD EPYC).", "r²SCAN+rVV10 potentials and edges of a bulk crystal in our DFT code, 2 runs (4 to 8 atoms): 8 to 10 s each on 16 vCPUs (AMD EPYC).", "HSE06 band edges of a bulk crystal in our DFT code, 2 runs (4 to 8 atoms): 13 to 18 s each on 16 vCPUs (AMD EPYC).", "r²SCAN+rVV10 relaxation of a slab in our DFT code, 3 runs (72 to 152 atoms): 60 to 828 s each on 16 vCPUs (Intel Xeon).", "r²SCAN+rVV10 single point of a slab in our DFT code (152 atoms): 845 s on 60 vCPUs (Intel Xeon).", "r²SCAN+rVV10 single point of a slab in our DFT code, 2 runs (72 to 80 atoms): 193 to 227 s each on 16 vCPUs (Intel Xeon).", "r²SCAN+rVV10 relaxation of the film that starts from the table's slab in our DFT code (80 atoms): 166 s on 16 vCPUs (Intel Xeon).", "r²SCAN+rVV10 single point of the film that starts from the table's slab in our DFT code (80 atoms): 119 s on 16 vCPUs (Intel Xeon).", "HSE06 band edges of MnSe, at listed points and over the zone, in our DFT code (4 atoms): 13 s on 16 vCPUs (AMD EPYC).", "HSE06 band edges of Cu₃VS₄, at listed points and over the zone, in our DFT code (8 atoms): 15 s on 16 vCPUs (Intel Xeon)."]}